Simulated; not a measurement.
{"material": "C2/m Sc₂Si₂O₇(110) on P4₂/mnm GeO₂(100)", "family": "junctions of semiconductors and insulators", "design": {"substrate": "GeO2", "film": "Sc2Si2O7", "fit": 1}, "method": "One abrupt interface between two stoichiometric slabs in vacuum, at 0 K, with the film strained to the substrate. Each crystal was relaxed beforehand in r²SCAN+rVV10 in VASP. The learned potential PET-MAD ranked its faces and endings, and with D3 chose the arrangement, and but for a ferromagnet set the film's thinning and inner displacements and each slab's far face, which DFT holds as they are. r²SCAN+rVV10 in our DFT code (PAW, 480 eV, dipole correction) relaxed up to 6 Å on each side of the interface, and the same atoms of each slab alone, for up to three pairs of endings. The values are those of the pair with the highest work of separation less what its two cuts cost in the potential. Band edges are those of the unstrained bulk crystals in HSE06, plus any spin–orbit shift from r²SCAN in VASP, lined up by the atoms' potentials in each slab's middle, and followed to the interface along any field there.", "check_against_measurements": {"summary": "The valence offsets were compared with published measurements on 103 pairs, whatever face was measured, and the conduction offsets on 40, many of them derived from measured gaps. They were 0.91 and 0.93 eV off (root mean square). Half of the valence offsets were within 0.38 eV, but 19 missed by over 1 eV, and the worst by 3.9 eV. Sorted afterwards, those with a face that is said to be made neutral by a partly filled plane, or with a warning of a field, did no better than predicting no change, and those with a gap of over 6 eV were about 1.2 eV off. The work and the dipole are unchecked. About a fifth of the library was added after this comparison: most of its magnets, ordered alloys and semimetals, every crystal of over 24 atoms, and those with Pr, Nd or a noble gas.", "properties": {"valence offset": {"bar": "missed, with a mean error in a change of 0.92 eV, against a bar of 0.35 and 1.76 for predicting no change", "least_change_taken_as_resolved": "0.95 eV"}, "conduction offset": {"bar": "missed, with a mean error in a change of 0.70 eV, against a bar of 0.35 and 1.42 for predicting no change", "least_change_taken_as_resolved": "0.95 eV"}}}, "warnings": ["Nothing tests whether the two crystals would react, or whether this interface could be grown. Other faces, endings or oxygen contents can give very different values."], "caution": "Some of these results are doubtful; see the notes after them.", "substrate": {"formula": "GeO2", "space_group": "P4_2/mnm", "lattice_lengths_A": [4.4, 4.4, 2.875], "face": "(100)", "cells_in_the_ending": 1, "outer_planes_before_relaxing": "O, Ge at 0.9 Å, O at 1.7 Å, O at 2.2 Å", "hse06_gap_eV": 3.75, "spin_orbit_coupling_included": true, "bare_ionisation_energy_eV": 9.58, "bare_electron_affinity_eV": 5.83}, "film": {"formula": "Sc2Si2O7", "space_group": "C2/m", "lattice_lengths_A": [6.513, 8.496, 4.681], "face": "(110)", "cells_in_the_ending": 1, "outer_planes_before_relaxing": "O₂, Sc at 0.4 Å, Si at 0.9 Å, O at 1.6 Å", "hse06_gap_eV": 6.39, "spin_orbit_coupling_included": false, "bare_ionisation_energy_eV": 8.58, "bare_electron_affinity_eV": 2.19}, "fit": "2 cells of Sc₂Si₂O₇(110) on 4 of GeO₂(100), with [1-10] along [01-1], in 50.6 Å² and 184 atoms; the film is strained by +4.0% and −2.0% in the plane and −0.7% along its normal", "values": {"valence_offset_eV": 0.06, "conduction_offset_eV": 2.7, "work_of_separation_J_per_m2": 0.47, "shortest_distance_across_A": 1.95, "interface_dipole_eV": -0.95, "alignment": "between types I and II, as the two valence edges are nearly level"}, "standard_errors": {}, "definitions": {"valence_offset_eV": "The film's valence edge less the substrate's.", "conduction_offset_eV": "The film's conduction edge less the substrate's.", "work_of_separation_J_per_m2": "The energy to part the interface into two relaxed slabs, with the film still strained.", "shortest_distance_across_A": "The shortest distance between an atom of the substrate and one of the film.", "interface_dipole_eV": "How far joining raises the film's levels against the substrate's, from where a common vacuum level puts them."}, "search": ["the learned potential PET-MAD, with D3's dispersion, relaxed 32 placings, and has a work of separation of 0.42 J/m² for this one", "GeO₂ ends, before relaxing and in one cell of its face, in O, Ge at 0.9 Å, O at 1.7 Å, O at 2.2 Å", "Sc₂Si₂O₇ ends, before relaxing and in one cell of its face, in O₂, Sc at 0.4 Å, Si at 0.9 Å, O at 1.6 Å"], "other_endings": [], "bonding": "shortest distance across 1.95 Å (O–Ge, the film's atom first); contacts within 1.17 times their covalent radii and 0.7 Å of both atoms' shortest: O–Ge 4.0 per nm² at 1.95–1.97 Å, Sc–O 5.9 per nm² at 2.16–2.42 Å", "structure": {"cell_A": [[2.875, 4.4, 0.0], [-8.626, 4.4, 0.0], [0.0, 0.0, 51.2]], "symbols": "O Ge O O Ge O O Ge O O Ge O O Ge O O Ge O O Ge O O Ge O O Ge O O Ge O O Ge O O Ge O O Ge O O Ge O O Ge O O Ge O O Ge O O Ge O O Ge O O Ge O O Ge O O Ge O O Ge O O Ge O O Ge O O Ge O O Ge O O Ge O O Ge O O Ge O O Ge O O Ge O O O Sc Si O O O Si Sc O O O O Sc Si O O O Si Sc O O O O Sc Si O O O Si Sc O O O O Sc Si O O O Si Sc O O O O Sc Si O O O Si Sc O O O O Sc Si O O O Si Sc O O O O Sc Si O O O Si Sc O O O O Sc Si O O O Si Sc O O", "substrate_atoms": 96, "positions_from_the_learned_potential_A": [[-5.75, 6.0, 6.75], [-4.31, 6.52, 7.72], [-5.75, 7.6, 8.49], [-4.31, 5.32, 9.11], [-5.75, 4.4, 9.92], [-4.31, 7.94, 10.76], [-5.75, 5.74, 11.27], [-4.31, 6.6, 12.12], [-5.75, 7.46, 12.98], [-4.31, 5.26, 13.47], [-5.75, 4.4, 14.32], [-4.31, 7.94, 15.18], [-5.75, 5.74, 15.67], [-4.31, 6.6, 16.52], [-5.75, 7.46, 17.38], [-4.31, 5.26, 17.87], [-5.75, 4.4, 18.72], [-4.31, 7.95, 19.57], [-5.78, 5.76, 20.09], [-4.34, 6.64, 20.9], [-5.74, 7.55, 21.79], [-4.28, 5.37, 22.23], [-5.74, 4.42, 22.92], [-6.97, 3.61, 23.9], [-2.88, 6.0, 6.75], [-1.44, 6.52, 7.72], [-5.75, 3.2, 8.49], [-1.44, 5.32, 9.11], [-2.88, 4.4, 9.92], [-4.31, 3.54, 10.76], [-2.88, 5.74, 11.27], [-1.44, 6.6, 12.12], [-5.75, 3.06, 12.98], [-1.44, 5.26, 13.47], [-2.88, 4.4, 14.32], [-4.31, 3.54, 15.18], [-2.88, 5.74, 15.67], [-1.44, 6.6, 16.52], [-5.75, 3.06, 17.38], [-1.44, 5.26, 17.87], [-2.88, 4.4, 18.72], [-4.31, 3.53, 19.56], [-2.87, 5.73, 20.07], [-1.45, 6.57, 20.86], [-5.71, 3.11, 21.66], [-1.49, 5.39, 22.45], [-2.83, 4.25, 23.04], [-4.31, 3.98, 24.06], [-0.0, 1.6, 6.75], [-7.19, 6.52, 7.72], [0.0, 3.2, 8.49], [-7.19, 5.32, 9.11], [0.0, 0.0, 9.92], [1.44, 3.54, 10.76], [-0.0, 1.34, 11.27], [1.44, 2.2, 12.12], [-0.0, 3.06, 12.98], [-7.19, 5.26, 13.47], [0.0, 0.0, 14.32], [1.44, 3.54, 15.18], [0.0, 1.34, 15.67], [1.44, 2.2, 16.52], [-0.0, 3.06, 17.38], [-7.19, 5.26, 17.87], [0.0, 0.0, 18.72], [1.44, 3.55, 19.58], [0.0, 1.33, 20.12], [1.42, 2.28, 20.98], [-0.04, 3.17, 21.75], [-7.2, 5.43, 22.37], [-5.72, 8.71, 23.31], [1.31, 3.41, 24.01], [-2.88, 1.6, 6.75], [-1.44, 2.12, 7.72], [-2.88, 3.2, 8.49], [-1.44, 0.92, 9.11], [0.0, 4.4, 9.92], [-1.44, 3.54, 10.76], [-0.0, 5.74, 11.27], [-1.44, 2.2, 12.12], [-2.88, 3.06, 12.98], [-1.44, 0.86, 13.47], [-0.0, 4.4, 14.32], [-1.44, 3.54, 15.18], [-0.0, 5.74, 15.67], [-1.44, 2.2, 16.52], [-2.88, 3.06, 17.38], [-1.44, 0.86, 17.87], [-0.0, 4.4, 18.72], [-1.45, 3.53, 19.58], [0.01, 5.7, 20.14], [-1.4, 2.18, 20.97], [-2.9, 3.04, 21.73], [-1.42, 0.95, 22.51], [-0.03, 4.46, 23.29], [-1.48, 3.45, 23.97], [-3.06, 2.29, 44.23], [0.71, 2.92, 44.45], [-0.04, 4.7, 43.81], [-3.2, 3.79, 43.6], [-1.75, 4.16, 42.86], [-4.29, 3.73, 42.38], [0.64, 4.66, 41.94], [-0.91, 0.9, 41.23], [-1.19, 4.21, 40.84], [-1.49, 6.31, 40.48], [-1.34, 2.19, 40.32], [-2.8, 4.17, 39.35], [0.26, 4.47, 39.35], [-2.96, 2.13, 38.92], [-3.21, 5.53, 38.52], [-1.88, 6.11, 37.77], [0.06, 2.92, 37.36], [-2.31, 1.92, 36.95], [-0.98, 2.51, 36.2], [-1.23, 5.91, 35.8], [-4.45, 3.57, 35.37], [-1.39, 3.86, 35.37], [-2.83, 5.85, 34.3], [-2.65, 1.74, 34.29], [-2.99, 3.81, 33.86], [1.07, 5.0, 33.46], [-0.47, 1.19, 32.71], [0.02, 4.59, 32.31], [-2.35, 3.6, 31.89], [-1.01, 4.18, 31.15], [-4.14, 3.18, 30.74], [-0.2, 3.06, 30.29], [-1.47, 5.54, 30.35], [-1.43, 0.92, 29.48], [-2.73, 3.36, 29.17], [-3.01, 5.48, 28.81], [-1.94, 2.1, 28.46], [-0.68, 2.6, 27.54], [-0.13, 5.52, 27.67], [-2.46, 5.76, 26.67], [-0.87, 6.07, 26.3], [0.08, 2.8, 25.65], [-0.21, 5.21, 25.08], [-3.44, 3.21, 26.29], [-7.38, 4.49, 44.23], [-3.6, 5.12, 44.45], [-4.35, 6.9, 43.81], [-7.51, 5.99, 43.6], [-6.06, 6.36, 42.86], [0.02, 1.53, 42.38], [-3.68, 6.86, 41.94], [-5.22, 3.1, 41.23], [-5.5, 6.41, 40.84], [-5.8, 8.51, 40.48], [-5.66, 4.39, 40.32], [-7.11, 6.37, 39.35], [-4.06, 6.67, 39.35], [-7.27, 4.33, 38.92], [1.1, 3.33, 38.52], [2.44, 3.91, 37.77], [-4.26, 5.11, 37.36], [-6.63, 4.12, 36.95], [-5.29, 4.71, 36.2], [-5.55, 8.11, 35.8], [-0.13, 1.37, 35.37], [-5.7, 6.06, 35.37], [1.48, 3.65, 34.3], [-6.96, 3.94, 34.29], [-7.3, 6.0, 33.86], [-3.24, 7.2, 33.46], [-4.79, 3.39, 32.71], [-4.29, 6.79, 32.31], [-6.66, 5.8, 31.89], [-5.33, 6.38, 31.15], [0.17, 0.98, 30.74], [-4.46, 5.23, 30.35], [-5.76, 7.71, 30.29], [-5.8, 3.12, 29.25], [-7.09, 5.61, 29.18], [1.19, 3.33, 28.83], [-6.23, 4.46, 28.39], [-4.86, 5.14, 27.82], [-7.15, 4.01, 27.12], [1.69, 3.5, 26.87], [-5.49, 8.07, 26.09], [-4.18, 5.03, 25.93], [-5.32, 6.6, 25.45], [0.07, 0.69, 25.12]], "relaxed_positions_A": [[-5.75, 6.0, 6.75], [-4.31, 6.52, 7.72], [-5.75, 7.6, 8.49], [-4.31, 5.32, 9.11], [-5.75, 4.4, 9.92], [-4.31, 7.94, 10.76], [-5.75, 5.74, 11.27], [-4.31, 6.6, 12.12], [-5.75, 7.46, 12.98], [-4.31, 5.26, 13.47], [-5.75, 4.4, 14.32], [-4.31, 7.94, 15.18], [-5.75, 5.74, 15.67], [-4.31, 6.6, 16.52], [-5.75, 7.46, 17.38], [-4.31, 5.26, 17.87], [-5.75, 4.4, 18.72], [-4.31, 7.94, 19.56], [-5.77, 5.76, 20.08], [-4.34, 6.64, 20.89], [-5.74, 7.56, 21.77], [-4.27, 5.38, 22.22], [-5.74, 4.42, 22.92], [-6.98, 3.61, 23.88], [-2.88, 6.0, 6.75], [-1.44, 6.52, 7.72], [-5.75, 3.2, 8.49], [-1.44, 5.32, 9.11], [-2.88, 4.4, 9.92], [-4.31, 3.54, 10.76], [-2.88, 5.74, 11.27], [-1.44, 6.6, 12.12], [-5.75, 3.06, 12.98], [-1.44, 5.26, 13.47], [-2.88, 4.4, 14.32], [-4.31, 3.54, 15.18], [-2.88, 5.74, 15.67], [-1.44, 6.6, 16.52], [-5.75, 3.06, 17.38], [-1.44, 5.26, 17.87], [-2.88, 4.4, 18.72], [-4.31, 3.53, 19.55], [-2.87, 5.73, 20.06], [-1.45, 6.57, 20.87], [-5.71, 3.12, 21.65], [-1.49, 5.39, 22.44], [-2.84, 4.25, 23.03], [-4.31, 3.96, 24.05], [-0.0, 1.6, 6.75], [-7.19, 6.52, 7.72], [0.0, 3.2, 8.49], [-7.19, 5.32, 9.11], [0.0, 0.0, 9.92], [1.44, 3.54, 10.76], [-0.0, 1.34, 11.27], [1.44, 2.2, 12.12], [0.0, 3.06, 12.98], [-7.19, 5.26, 13.47], [0.0, 0.0, 14.32], [1.44, 3.54, 15.18], [0.0, 1.34, 15.67], [1.44, 2.2, 16.52], [0.0, 3.06, 17.38], [-7.19, 5.26, 17.87], [0.0, 0.0, 18.72], [1.44, 3.54, 19.56], [0.0, 1.32, 20.12], [1.42, 2.27, 20.97], [-0.03, 3.17, 21.73], [-7.19, 5.43, 22.36], [-5.73, 8.7, 23.31], [1.31, 3.4, 24.0], [-2.88, 1.6, 6.75], [-1.44, 2.12, 7.72], [-2.88, 3.2, 8.49], [-1.44, 0.92, 9.11], [0.0, 4.4, 9.92], [-1.44, 3.54, 10.76], [-0.0, 5.74, 11.27], [-1.44, 2.2, 12.12], [-2.88, 3.06, 12.98], [-1.44, 0.86, 13.47], [0.0, 4.4, 14.32], [-1.44, 3.54, 15.18], [0.0, 5.74, 15.67], [-1.44, 2.2, 16.52], [-2.88, 3.06, 17.38], [-1.44, 0.86, 17.87], [0.0, 4.4, 18.72], [-1.45, 3.53, 19.56], [0.01, 5.7, 20.13], [-1.4, 2.17, 20.97], [-2.9, 3.05, 21.72], [-1.43, 0.95, 22.49], [-0.03, 4.43, 23.29], [-1.49, 3.43, 23.95], [-3.05, 2.28, 44.23], [0.73, 2.91, 44.46], [-0.02, 4.69, 43.82], [-3.19, 3.78, 43.61], [-1.74, 4.15, 42.86], [-4.28, 3.72, 42.39], [0.65, 4.65, 41.95], [-0.89, 0.89, 41.23], [-1.18, 4.2, 40.84], [-1.48, 6.3, 40.49], [-1.33, 2.18, 40.32], [-2.79, 4.16, 39.35], [0.27, 4.46, 39.35], [-2.95, 2.12, 38.92], [-3.2, 5.52, 38.52], [-1.87, 6.1, 37.77], [0.07, 2.91, 37.37], [-2.3, 1.92, 36.95], [-0.97, 2.5, 36.2], [-1.22, 5.9, 35.8], [-4.44, 3.56, 35.37], [-1.38, 3.85, 35.37], [-2.82, 5.84, 34.3], [-2.64, 1.73, 34.3], [-2.98, 3.8, 33.87], [1.08, 5.0, 33.47], [-0.46, 1.18, 32.72], [0.04, 4.58, 32.31], [-2.34, 3.59, 31.9], [-1.0, 4.17, 31.15], [-4.13, 3.17, 30.75], [-0.2, 3.05, 30.29], [-1.46, 5.53, 30.34], [-1.41, 0.9, 29.48], [-2.72, 3.34, 29.16], [-3.0, 5.47, 28.82], [-1.94, 2.08, 28.46], [-0.68, 2.58, 27.54], [-0.13, 5.51, 27.67], [-2.45, 5.75, 26.66], [-0.87, 6.04, 26.29], [0.09, 2.8, 25.67], [-0.2, 5.17, 25.08], [-3.42, 3.19, 26.27], [-7.36, 4.48, 44.23], [-3.59, 5.11, 44.46], [-4.34, 6.89, 43.82], [-7.5, 5.98, 43.61], [-6.05, 6.35, 42.86], [0.03, 1.52, 42.39], [-3.66, 6.85, 41.95], [-5.21, 3.09, 41.23], [-5.49, 6.4, 40.84], [-5.79, 8.5, 40.49], [-5.65, 4.38, 40.32], [-7.1, 6.36, 39.35], [-4.04, 6.66, 39.35], [-7.26, 4.32, 38.92], [1.11, 3.32, 38.52], [2.45, 3.9, 37.77], [-4.24, 5.11, 37.37], [-6.62, 4.12, 36.95], [-5.28, 4.7, 36.2], [-5.53, 8.1, 35.8], [-0.12, 1.36, 35.37], [-5.69, 6.05, 35.37], [1.49, 3.64, 34.3], [-6.95, 3.93, 34.3], [-7.29, 6.0, 33.87], [-3.23, 7.2, 33.47], [-4.78, 3.38, 32.72], [-4.28, 6.78, 32.31], [-6.65, 5.79, 31.9], [-5.31, 6.37, 31.15], [0.18, 0.97, 30.75], [-4.46, 5.22, 30.35], [-5.75, 7.7, 30.29], [-5.8, 3.11, 29.25], [-7.08, 5.6, 29.17], [1.21, 3.32, 28.84], [-6.22, 4.44, 28.39], [-4.85, 5.12, 27.82], [-7.14, 3.99, 27.12], [1.7, 3.48, 26.87], [-5.48, 8.05, 26.09], [-4.18, 5.0, 25.94], [-5.32, 6.58, 25.45], [0.07, 0.67, 25.12]], "largest_force_eV_per_A": 0.236}, "notes_on_the_results": {"warnings": ["The interface has rearranged, moving an atom of O in Sc₂Si₂O₇ by 1.4 Å. The work includes that, and another search could end elsewhere."]}, "run_times": ["structure search with the learned potential PET-MAD and D3 (184 atoms): 457 s on 16 vCPUs (AMD EPYC).", "r²SCAN+rVV10 potentials and edges of a bulk crystal in our DFT code, 2 runs (6 to 11 atoms): 4 to 5 s each on 16 vCPUs (AMD EPYC).", "HSE06 band edges of a bulk crystal in our DFT code, 2 runs (6 to 11 atoms): 5 to 7 s each on 16 vCPUs (AMD EPYC).", "r²SCAN+rVV10 relaxation of a slab in our DFT code, 3 runs (88 to 184 atoms): 46 to 778 s each on 16 vCPUs (AMD EPYC, Intel Xeon).", "r²SCAN+rVV10 single point of a slab in our DFT code, 3 runs (88 to 184 atoms): 28 to 149 s each on 16 vCPUs (AMD EPYC)."]}